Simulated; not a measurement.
{"material": "P6₃/mmc BN(0001) on P6₃/mmc InGaO₃(0001)", "family": "junctions of semiconductors and insulators", "design": {"substrate": "InGaO3", "film": "BN", "fit": 1}, "method": "One abrupt interface between two stoichiometric slabs in vacuum, at 0 K, with the film strained to the substrate. Indices are on the axes of each space group's standard setting. Each crystal was relaxed beforehand in r²SCAN+rVV10 in VASP. The learned potential PET-MAD ranked its faces and endings, and with D3 chose the arrangement, and but for magnetic metals and some other magnets set the film's thinning and inner displacements and each slab's far face, which DFT holds as they are. r²SCAN+rVV10 in our DFT code (PAW, 480 eV, dipole correction) relaxed up to 6 Å on each side of the interface, and the same atoms of each slab alone, for up to three pairs of endings. The values are those of the pair with the highest work of separation less the cost of its two cuts, which is the potential's less what the bare slabs gain in DFT. Band edges are those of the unstrained bulk crystals in HSE06, plus any spin–orbit shift from r²SCAN in VASP, lined up by the atoms' potentials in each slab's middle, and followed to the interface along any field there.", "check_against_measurements": {"summary": "The valence offsets were compared with published measurements on 103 pairs, whatever face was measured, and the conduction offsets on 40, many of them derived from measured gaps. They were 0.91 and 0.93 eV off (root mean square). Half of the valence offsets were within 0.38 eV, but 19 missed by over 1 eV, and the worst by 3.9 eV. Sorted afterwards, those with a face that is said to be made neutral by a partly filled plane, or with a warning of a field, did no better than predicting no change, and those with a gap of over 6 eV were about 1.2 eV off. The work and the dipole are unchecked. About a fifth of the library was added after this comparison: most of its magnets, ordered alloys and semimetals, every crystal of over 24 atoms, and those with Pr, Nd or a noble gas.", "properties": {"valence offset": {"bar": "missed, with a mean error in a change of 0.92 eV, against a bar of 0.35 and 1.76 for predicting no change", "least_change_taken_as_resolved": "0.95 eV"}, "conduction offset": {"bar": "missed, with a mean error in a change of 0.70 eV, against a bar of 0.35 and 1.42 for predicting no change", "least_change_taken_as_resolved": "0.95 eV"}}}, "warnings": ["Nothing tests how far the two crystals would react in time, or whether this interface could be grown. Other faces, endings or oxygen contents can give very different values."], "caution": "Some of these results are doubtful; see the notes after them.", "substrate": {"formula": "InGaO3", "space_group": "P6_3/mmc", "lattice_lengths_A": [3.322, 3.322, 12.027], "face": "(0001)", "cells_in_the_ending": 2, "outer_planes_before_relaxing": "GaO, O₂ at 2.0 Å", "on_the_relaxed_bare_face": "each element's outermost atom lies at a depth of 0.0 Å for O, 0.7 Å for Ga and 3.5 Å for In", "hse06_gap_eV": 3.3, "r2scan_rvv10_gap_without_spin_orbit_coupling_eV": 2.19, "spin_orbit_coupling_included": true, "bare_ionisation_energy_eV": 8.01, "bare_electron_affinity_eV": 4.71}, "film": {"formula": "BN", "space_group": "P6_3/mmc", "lattice_lengths_A": [2.502, 2.502, 6.471], "face": "(0001)", "cells_in_the_ending": 1, "outer_planes_before_relaxing": "BN, BN at 3.2 Å", "on_the_relaxed_bare_face": "each element's outermost atom lies at a depth of 0.0 Å for N and 0.0 Å for B", "note": "The lattice lengths are the unstrained crystal's, and the bare levels the strained film's.", "hse06_gap_eV": 5.52, "r2scan_rvv10_gap_without_spin_orbit_coupling_eV": 4.72, "spin_orbit_coupling_included": false, "bare_ionisation_energy_eV": 6.66, "bare_electron_affinity_eV": 1.15}, "fit": "7 cells of BN(0001) on 4 of InGaO₃(0001), with [1-540] along [11-20], in 38.2 Å² and 144 atoms; the film is strained by +0.3% and +0.3% in the plane and +0.5% along its normal", "values": {"valence_offset_eV": 2.74, "conduction_offset_eV": 4.96, "work_of_separation_J_per_m2": 0.21, "shortest_distance_across_A": 2.8, "interface_dipole_eV": 1.39, "alignment": "staggered (type II), with the lower conduction edge in InGaO₃ and the higher valence edge in BN"}, "standard_errors": {"valence_offset_eV": 0.2, "conduction_offset_eV": 0.2, "interface_dipole_eV": 0.2}, "definitions": {"valence_offset_eV": "The film's valence edge less the substrate's.", "conduction_offset_eV": "The film's conduction edge less the substrate's.", "work_of_separation_J_per_m2": "The energy to part the interface into two relaxed slabs, with the film still strained.", "shortest_distance_across_A": "The shortest distance between an atom of the substrate and one of the film.", "interface_dipole_eV": "How far joining raises the film's levels against the substrate's, from where a common vacuum level puts them.", "standard_errors": "Rough allowances for tied endings, a field in a slab, charge in r²SCAN's bands or a semimetal's gap on the k-mesh. They aren't statistical, and leave out the method's own error."}, "search": ["the learned potential PET-MAD, with D3's dispersion, relaxed 32 placings, and has a work of separation of 0.41 J/m² for this one", "InGaO₃(0001) is made neutral by a partly filled outer plane, and ends, before relaxing and in 2 cells of its face, in GaO, O₂ at 2.0 Å", "BN ends, before relaxing and in one cell of its face, in BN, BN at 3.2 Å"], "other_endings": [], "bonding": "shortest distance across 2.80 Å (B–O, the film's atom first); contacts within 1.17 times their covalent radii and 0.7 Å of both atoms' shortest: none", "structure": {"cell_A": [[-6.643, 0.0, 0.0], [3.322, -5.753, 0.0], [0.0, 0.0, 51.84]], "symbols": "Ga O O O In In O O Ga O Ga O O O In In O O Ga O Ga O O O In In O O O Ga Ga O O O In In O O Ga O Ga O O O In In O O Ga O Ga O O O In In O O O Ga B N B N B N B N B N B N B N B N B N B N B N B N B N B N B N B N B N B N B N B N B N B N B N B N B N B N B N B N B N B N B N B N B N B N B N B N B N B N B N B N B N B N", "substrate_atoms": 60, "positions_from_the_learned_potential_A": [[-1.29, -4.58, 7.46], [-2.06, -3.11, 6.76], [-0.04, -1.94, 9.33], [-1.62, -4.77, 9.24], [1.62, -2.9, 10.28], [-1.63, -2.86, 10.44], [-1.67, -0.96, 11.45], [-3.31, -3.83, 11.37], [-1.66, -0.96, 13.36], [1.66, -2.88, 13.36], [-3.32, -3.84, 13.36], [-1.66, -2.88, 13.36], [-1.66, -0.96, 15.32], [-3.32, -3.84, 15.32], [1.66, -2.88, 16.37], [-1.66, -2.88, 16.37], [-0.0, -1.92, 17.42], [-1.66, -4.79, 17.42], [-0.0, -1.92, 19.38], [1.66, -2.88, 19.38], [-1.66, -4.79, 19.38], [-1.66, -2.88, 19.38], [-0.05, -1.97, 21.3], [-1.61, -4.75, 21.4], [1.63, -2.85, 22.2], [-1.65, -2.94, 22.53], [-1.37, -1.14, 23.56], [-3.51, -3.77, 23.45], [1.02, -2.51, 25.72], [1.81, -3.98, 24.93], [-2.95, -1.71, 7.46], [-3.72, -0.23, 6.76], [1.62, -4.82, 9.33], [-3.28, -1.89, 9.24], [-0.04, -0.02, 10.28], [0.03, -5.73, 10.44], [-0.01, -3.84, 11.45], [-4.97, -0.95, 11.37], [-0.0, -3.84, 13.36], [0.0, 0.0, 13.36], [-4.98, -0.96, 13.36], [-3.32, 0.0, 13.36], [-0.0, -3.84, 15.32], [-4.98, -0.96, 15.32], [0.0, 0.0, 16.37], [-3.32, 0.0, 16.37], [1.66, -4.79, 17.42], [-3.32, -1.92, 17.42], [1.66, -4.79, 19.38], [0.0, 0.0, 19.38], [-3.32, -1.92, 19.38], [-3.32, 0.0, 19.38], [1.61, -4.84, 21.31], [-3.27, -1.87, 21.4], [3.29, -5.73, 22.21], [-3.32, -0.06, 22.53], [0.29, -4.02, 23.56], [-5.17, -0.9, 23.45], [2.69, -5.38, 25.71], [0.15, -1.1, 24.93], [-3.94, -0.57, 45.08], [-3.47, -1.94, 45.08], [-3.47, -1.93, 41.73], [-3.94, -0.56, 41.73], [-3.95, -0.56, 38.36], [-3.47, -1.93, 38.36], [-3.47, -1.93, 35.11], [-3.95, -0.56, 35.11], [-3.96, -0.56, 31.74], [-3.48, -1.93, 31.75], [-3.48, -1.9, 28.41], [-3.96, -0.53, 28.42], [-2.04, -2.21, 45.08], [-1.57, -3.58, 45.08], [-1.57, -3.58, 41.73], [-2.05, -2.21, 41.73], [-2.05, -2.2, 38.36], [-1.58, -3.57, 38.36], [-1.58, -3.57, 35.11], [-2.05, -2.2, 35.11], [-2.06, -2.2, 31.74], [-1.59, -3.57, 31.75], [-1.58, -3.55, 28.41], [-2.06, -2.17, 28.4], [1.75, -5.5, 45.08], [-1.09, -1.11, 45.08], [-1.1, -1.11, 41.73], [1.75, -5.49, 41.73], [1.75, -5.49, 38.36], [-1.1, -1.11, 38.36], [-1.1, -1.11, 35.11], [1.75, -5.49, 35.11], [1.74, -5.49, 31.74], [-1.11, -1.11, 31.75], [-1.11, -1.07, 28.44], [1.74, -5.46, 28.51], [-0.14, -3.85, 45.08], [0.33, -5.22, 45.08], [0.33, -5.22, 41.73], [-0.15, -3.85, 41.73], [-0.15, -3.85, 38.36], [0.32, -5.22, 38.36], [0.32, -5.22, 35.11], [-0.15, -3.85, 35.11], [-0.16, -3.85, 31.74], [0.31, -5.22, 31.75], [0.32, -5.19, 28.44], [-0.16, -3.82, 28.42], [0.33, -1.39, 45.08], [0.8, -2.76, 45.08], [0.8, -2.75, 41.73], [0.33, -1.38, 41.73], [0.32, -1.38, 38.36], [0.8, -2.75, 38.36], [0.8, -2.75, 35.11], [0.32, -1.38, 35.11], [0.31, -1.38, 31.74], [0.79, -2.75, 31.75], [0.79, -2.72, 28.39], [0.31, -1.35, 28.44], [-2.52, -4.68, 45.08], [-5.36, -0.29, 45.08], [-5.37, -0.29, 41.73], [-2.52, -4.67, 41.73], [-2.52, -4.67, 38.36], [-5.37, -0.29, 38.36], [-5.37, -0.29, 35.11], [-2.52, -4.67, 35.11], [-2.53, -4.67, 31.74], [-5.38, -0.29, 31.75], [-5.38, -0.26, 28.43], [-2.53, -4.64, 28.45], [-4.41, -3.03, 45.08], [-3.94, -4.4, 45.08], [-3.94, -4.4, 41.73], [-4.42, -3.03, 41.73], [-4.42, -3.03, 38.36], [-3.95, -4.4, 38.36], [-3.95, -4.4, 35.11], [-4.42, -3.03, 35.11], [-4.43, -3.03, 31.74], [-3.96, -4.4, 31.75], [-3.96, -4.37, 28.45], [-4.43, -3.0, 28.43]], "relaxed_positions_A": [[-1.29, -4.58, 7.46], [-2.06, -3.11, 6.76], [-0.04, -1.94, 9.33], [-1.62, -4.77, 9.24], [1.62, -2.9, 10.28], [-1.63, -2.86, 10.44], [-1.67, -0.96, 11.45], [-3.31, -3.83, 11.37], [-1.66, -0.96, 13.36], [1.66, -2.88, 13.36], [-3.32, -3.84, 13.36], [-1.66, -2.88, 13.36], [-1.66, -0.96, 15.32], [-3.32, -3.84, 15.32], [1.66, -2.88, 16.37], [-1.66, -2.88, 16.37], [0.0, -1.92, 17.42], [-1.66, -4.79, 17.42], [0.0, -1.92, 19.38], [1.66, -2.88, 19.38], [-1.66, -4.79, 19.38], [-1.66, -2.88, 19.38], [-0.05, -1.96, 21.29], [-1.62, -4.76, 21.38], [1.63, -2.84, 22.21], [-1.65, -2.95, 22.54], [-1.39, -1.13, 23.54], [-3.51, -3.77, 23.43], [1.03, -2.5, 25.67], [1.82, -3.96, 24.94], [-2.95, -1.71, 7.46], [-3.72, -0.23, 6.76], [1.62, -4.82, 9.33], [-3.28, -1.89, 9.24], [-0.04, -0.02, 10.28], [0.03, -5.73, 10.44], [-0.01, -3.84, 11.45], [-4.97, -0.95, 11.37], [0.0, -3.84, 13.36], [0.0, 0.0, 13.36], [-4.98, -0.96, 13.36], [-3.32, 0.0, 13.36], [0.0, -3.84, 15.32], [-4.98, -0.96, 15.32], [0.0, 0.0, 16.37], [-3.32, 0.0, 16.37], [1.66, -4.79, 17.42], [-3.32, -1.92, 17.42], [1.66, -4.79, 19.38], [0.0, 0.0, 19.38], [-3.32, -1.92, 19.38], [-3.32, 0.0, 19.38], [1.61, -4.84, 21.29], [-3.28, -1.88, 21.37], [3.29, -5.72, 22.21], [-3.31, -0.08, 22.54], [0.27, -4.01, 23.54], [-5.17, -0.9, 23.44], [2.7, -5.37, 25.67], [0.16, -1.09, 24.94], [-3.95, -0.56, 45.0], [-3.47, -1.93, 45.0], [-3.48, -1.93, 41.66], [-3.95, -0.56, 41.66], [-3.96, -0.55, 38.29], [-3.48, -1.92, 38.29], [-3.48, -1.92, 35.04], [-3.96, -0.55, 35.04], [-3.96, -0.56, 31.74], [-3.49, -1.93, 31.74], [-3.48, -1.91, 28.46], [-3.96, -0.54, 28.47], [-2.05, -2.21, 45.0], [-1.58, -3.58, 45.0], [-1.58, -3.57, 41.66], [-2.05, -2.2, 41.66], [-2.06, -2.2, 38.29], [-1.58, -3.57, 38.29], [-1.58, -3.57, 35.04], [-2.06, -2.2, 35.04], [-2.06, -2.2, 31.74], [-1.59, -3.57, 31.74], [-1.58, -3.55, 28.47], [-2.06, -2.18, 28.45], [1.75, -5.49, 45.0], [-1.1, -1.11, 45.0], [-1.1, -1.11, 41.66], [1.74, -5.49, 41.66], [1.74, -5.49, 38.29], [-1.11, -1.1, 38.29], [-1.11, -1.1, 35.04], [1.74, -5.49, 35.04], [1.73, -5.49, 31.74], [-1.11, -1.11, 31.74], [-1.11, -1.08, 28.49], [1.73, -5.47, 28.53], [-0.15, -3.85, 45.0], [0.32, -5.22, 45.0], [0.32, -5.22, 41.66], [-0.16, -3.85, 41.66], [-0.16, -3.84, 38.29], [0.31, -5.21, 38.29], [0.31, -5.21, 35.04], [-0.16, -3.84, 35.04], [-0.16, -3.84, 31.74], [0.31, -5.21, 31.74], [0.31, -5.2, 28.5], [-0.16, -3.83, 28.47], [0.32, -1.38, 45.0], [0.8, -2.75, 45.0], [0.79, -2.75, 41.66], [0.32, -1.38, 41.66], [0.31, -1.38, 38.29], [0.79, -2.75, 38.29], [0.79, -2.75, 35.04], [0.31, -1.38, 35.04], [0.31, -1.38, 31.74], [0.79, -2.75, 31.74], [0.79, -2.73, 28.45], [0.31, -1.36, 28.47], [-2.52, -4.67, 45.0], [-5.37, -0.29, 45.0], [-5.38, -0.28, 41.66], [-2.53, -4.67, 41.66], [-2.53, -4.66, 38.29], [-5.38, -0.28, 38.29], [-5.38, -0.28, 35.04], [-2.53, -4.66, 35.04], [-2.54, -4.67, 31.74], [-5.38, -0.28, 31.74], [-5.38, -0.26, 28.48], [-2.53, -4.65, 28.5], [-4.42, -3.03, 45.0], [-3.95, -4.4, 45.0], [-3.95, -4.39, 41.66], [-4.43, -3.02, 41.66], [-4.43, -3.02, 38.29], [-3.96, -4.39, 38.29], [-3.96, -4.39, 35.04], [-4.43, -3.02, 35.04], [-4.43, -3.02, 31.74], [-3.96, -4.39, 31.75], [-3.96, -4.38, 28.5], [-4.43, -3.01, 28.48]], "largest_force_eV_per_A": 0.012}, "notes_on_the_results": {"warnings": ["The slab of InGaO₃ carries a field, by which its levels are put 0.17 eV lower at the interface than in its middle. The values are less sure for that.", "InGaO₃'s bare levels, and so the dipole, are those of its partly filled plane, and may be far from a real surface's. So may the line-up, where the crystals hardly bond.", "In r²SCAN's narrower gaps the two crystals' bands overlap, so charge that passes between them may make the offsets too small.", "The joined cell has rearranged, moving an atom of Ga in InGaO₃ by 1.6 Å, and another search could end elsewhere."]}, "run_times": ["structure search with the learned potential PET-MAD and D3 (144 atoms): 580 s on 16 vCPUs (Intel Xeon).", "r²SCAN+rVV10 potentials and edges of a bulk crystal in our DFT code, 2 runs (4 to 10 atoms): 3 to 6 s each on 16 vCPUs (AMD EPYC).", "HSE06 band edges of a bulk crystal in our DFT code, 2 runs (4 to 10 atoms): 4 to 8 s each on 16 vCPUs (AMD EPYC).", "r²SCAN+rVV10 relaxation of a slab in our DFT code, 3 runs (60 to 144 atoms): 32 to 291 s each on 16 vCPUs (AMD EPYC).", "r²SCAN+rVV10 single point of a slab in our DFT code, 3 runs (60 to 144 atoms): 19 to 118 s each on 16 vCPUs (AMD EPYC)."]}